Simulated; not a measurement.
{"property": "local vibrational modes of a defect", "host": "Hf₀.₅Zr₀.₅O₂ in hafnia's polar orthorhombic form, with Hf and Zr in alternate (001) planes", "formula": "HfZrO4", "defect": "Si on a site of Hf paired with an interstitial O", "symbol": "Si_Hf–O_i", "charge": "0", "space_group_of_the_host": "Pc", "series": ["Local modes of an interstitial O paired with another defect, in Hf₀.₅Zr₀.₅O₂ in hafnia's polar orthorhombic form, with Hf and Zr in alternate (001) planes", "Local modes of Si_Hf–O_i in Hf₀.₅Zr₀.₅O₂ in hafnia's polar orthorhombic form, with Hf and Zr in alternate (001) planes, by charge", "Local modes of Si_Hf–O_i(0) across hosts"], "method": "Every value is calculated by DFT, and not measured, in the plane-wave PAW program VASP 6.6.1, and is in the meta-GGA r²SCAN unless it's under another method's name. The cell has 96 sites, on the lattice of r²SCAN in our DFT code, with one mean-value k-point, a cutoff of 500 eV and the PAW files Hf_sv_GW, O_GW_new, Si and Zr_sv_GW. Each run began with a rough one in PBEsol. The form and spin that it starts from were the lowest at this charge in HSE06, in a search of many sites, shapes and spins in our DFT code, on an earlier build, in which this charge is stable for some Fermi levels. That leaves out states whose carrier spreads into the host's bands. Such a search misses a lower form in about 4% of cases. r²SCAN relaxed that start, and moved each light atom (O#1 and Si#2) by ±0.02 Å along three axes. The other force constants began as the perfect supercell's in r²SCAN, with guessed springs for new bonds. Those that a local mode needs were then calculated, by further moves along it, until at least 95% of it lay along calculated moves. That analysis is by our own code. To compare methods, the screened hybrid HSE06 and the GGAs PBEsol and RPBE were each set to relax the defect in that cell, and to move it there along the highest of those modes, up to three (only the highest of a degenerate set), allowing for a small change in their shape. All keep that one lattice. Each method's own would change its values. There is no dispersion term, spin–orbit coupling, temperature or zero-point expansion of the lattice.", "lab_check": "For modes of heavier atoms, r²SCAN passed a check against 45 measured lines in semiconductors, with none in an oxide. It found no mode for one. Its harmonic values of the rest were 2.0% off on average and 9% at worst, and its changes between defects in one host were 8% off, with the right sign in 269 of the 270 that were over 3%. HSE06 was about 2% off, and PBEsol and RPBE 3 to 4% too low. Over both H and heavier atoms, 45 isotope shifts were 4.6% off. Most of the measured lines were read in abstracts, reviews and tables, and no mode in a gap of the host's bands was among them.", "known_error": "In 95 defects in oxides, nitrides and other crystals with wide gaps, a cell of about twice this size changed local modes by 0.5% on average and 2.6% at most, but for one that relaxed otherwise. A 2×2×2 k-mesh changed those of about 120 defects by 0.2% on average and 3% at most. Harder PAW files at 950 eV changed 115 defects' modes by 0.5% on average and 7% at most. Moving every atom changed three defects' by at most 0.2%. A mode near a band's edge can count as local in one cell and not in another, and one can be missed if it's weakly localised, above all in a gap, or if it lies mostly on a displaced neighbour. Under 1,000 cm⁻¹ HSE06's values, which come from its forces, are now and then rough. ", "definitions": "A local mode here lies outside the perfect crystal's phonon bands (over 1% above their top, or in a gap and 2.5% clear of them), and has at least 30% of its kinetic energy on the light atoms and their neighbours. The defect's other atoms may have modes of their own, which are given apart, and only where they were calculated and lie over 2% above the bands. The point group is that of the atoms within about 3 Å of the defect, to 0.05 Å. Modes that it makes degenerate are given as one, at their mean, since the cell's shape and its k-points can split them, and can lower the point group too. Wavenumbers are harmonic unless they're called anharmonic, and are for each element's commonest isotope. Whether a mode shows in infrared absorption or Raman scattering isn't calculated. A light atom's force constants and own wavenumbers are with every other atom held, along its three principal axes, and aren't lines of a spectrum. Its quartiles are those of the wavenumbers among which its kinetic energy along that axis is shared once all atoms move. Inside the host's bands these are rough, since they rest mostly on the perfect crystal's force constants, and are no sharp lines. A small v is a vacancy.", "notes": ["In the search r²SCAN preferred a somewhat different structure, so in r²SCAN this one may be metastable."], "structure_in_r²SCAN": {"shape": "One O lies between the sites, with 1 O at 1.43 Å, 1 Si at 1.74 Å and 1 Zr at 2.81 Å. One Si lies 0.48 Å from a 7-fold site of Hf, with 6 O at 1.74 to 1.88 Å. Those two atoms are 1.74 Å apart.", "point_group": "C1", "atoms_Å": {"O#1": "0.000 0.000 0.000", "Si#2": "1.211 0.760 0.988", "O#3": "0.071 -1.429 0.073", "O#4": "1.330 -0.317 2.415", "O#5": "2.246 1.849 1.967", "O#6": "1.720 1.895 -0.368", "O#7": "-0.182 1.716 1.731", "O#8": "2.534 -0.309 0.190", "Zr#9": "-2.093 0.578 -1.778"}, "largest_force_left_eV/Å": 0.008}, "electrons_in_r²SCAN": {"net_spin_μB": 0, "least_gap_within_one_spin_at_the_k_point_eV": 4.08, "energies_of_other_net_spins_above_it_unrelaxed_eV": {"2 μB": 4.22}}, "top_of_the_host's_phonon_bands_in_r²SCAN": "784 cm⁻¹, from the force constants of a perfect cell of 144 sites. Those lack the long-range field of the longest longitudinal optical waves, which may lie higher, or in a gap. Without that field a gap among the optical bands can also close, and a mode in it then isn't listed.", "local_modes": [{"r²SCAN_wavenumber_cm⁻¹": 1015, "degeneracy": 1, "lies": "30% above the host's phonon bands", "motion": "It mainly stretches O#3–O#1.", "shares_of_its_kinetic_energy": {"O#1": 0.53, "O#3": 0.45}, "moves_for_a_longest_of_1": {"O#1": "0.11 0.99 0.09", "Si#2": "-0.08 -0.03 -0.06", "O#3": "-0.02 -0.93 -0.01", "O#7": "0.01 -0.05 -0.05"}, "changes_of_bonds_with_those_moves": {"O#1–O#3": 1.9, "O#1–Si#2": -0.66, "Si#2–O#5": 0.11}, "isotopes_in_r²SCAN": [{"change": "¹⁸O in place of ¹⁶O at O#1", "wavenumber_cm⁻¹": 985, "shift_cm⁻¹": -29.9}, {"change": "¹⁸O in place of ¹⁶O at O#3", "wavenumber_cm⁻¹": 990, "shift_cm⁻¹": -25.5}], "by_method_cm⁻¹": {"r²SCAN": 1015, "HSE06": 1109, "PBEsol": 993, "RPBE": 974}, "methods'_range_as_%_of_their_mean": 13.2}], "light_atoms_in_r²SCAN": [{"atom": "O#1", "neighbours_Å": {"O#3": 1.433, "Si#2": 1.738, "Zr#9": 2.806}, "principal_axes": [{"axis": "-0.17 -0.97 -0.14", "force_constant_eV/Å²": 37.1, "own_wavenumber_cm⁻¹": 794, "quartiles_cm⁻¹": [390, 1020, 1020]}, {"axis": "-0.84 0.22 -0.50", "force_constant_eV/Å²": 17.2, "own_wavenumber_cm⁻¹": 540, "quartiles_cm⁻¹": [390, 520, 670]}, {"axis": "-0.52 -0.03 0.85", "force_constant_eV/Å²": 4.52, "own_wavenumber_cm⁻¹": 277, "quartiles_cm⁻¹": [200, 230, 300]}]}, {"atom": "Si#2", "neighbours_Å": {"O#1": 1.738, "O#4": 1.792, "O#5": 1.793, "O#6": 1.841, "O#7": 1.846, "O#8": 1.878}, "principal_axes": [{"axis": "-0.67 -0.43 -0.61", "force_constant_eV/Å²": 35.4, "own_wavenumber_cm⁻¹": 587, "quartiles_cm⁻¹": [390, 630, 730]}, {"axis": "-0.10 -0.75 0.65", "force_constant_eV/Å²": 22.2, "own_wavenumber_cm⁻¹": 464, "quartiles_cm⁻¹": [370, 440, 530]}, {"axis": "-0.74 0.50 0.45", "force_constant_eV/Å²": 15.9, "own_wavenumber_cm⁻¹": 393, "quartiles_cm⁻¹": [270, 370, 450]}]}], "bonds_by_method_Å": {"O#1–O#3": {"r²SCAN": 1.433, "HSE06": 1.405, "PBEsol": 1.429, "RPBE": 1.444}, "mean from Si#2 to O#1, O#4 and O#5": {"r²SCAN": 1.774, "HSE06": 1.771, "PBEsol": 1.784, "RPBE": 1.783}}, "host_crystal": {"primitive_cell_Å": ["0.0000 5.0511 0.0000", "-0.0077 0.0000 5.0781", "5.2654 0.0000 -0.0080"], "supercell_matrices": {"96 sites": [[0, 0, 2], [1, 2, 0], [-2, 0, 1]]}}, "run_times": ["r²SCAN relaxation, force constants and local modes, in VASP, in the small cell (97 atoms): 5,135 s on 16 vCPUs (AMD EPYC).", "HSE06 relaxation and displacements, in VASP, in the small cell (97 atoms): 8,352 s on 32 vCPUs (AMD EPYC).", "PBEsol relaxation and displacements, in VASP, in the small cell (97 atoms): 858 s on 16 vCPUs (AMD EPYC).", "RPBE relaxation and displacements, in VASP, in the small cell (97 atoms): 1,559 s on 16 vCPUs (AMD EPYC).", "r²SCAN single point at another spin, in VASP, in the small cell (97 atoms): 479 s on 16 vCPUs (AMD EPYC)."]}